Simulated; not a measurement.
{"material": "Pnma NiGe(101) on R-3m YOF(0001)", "family": "metals on semiconductors and insulators", "design": {"substrate": "YOF", "film": "NiGe", "fit": 1}, "method": "One abrupt interface between two stoichiometric slabs in vacuum, at 0 K, with the film strained to the substrate. Indices are on the axes of each space group's standard setting. Each crystal was relaxed beforehand in r²SCAN+rVV10 in VASP. The learned potential PET-MAD ranked its faces and endings, and with D3 chose the arrangement, and but for magnetic metals and some other magnets set the film's thinning and inner displacements and each slab's far face, which DFT holds as they are. r²SCAN+rVV10 in our DFT code (PAW, 480 eV, dipole correction) relaxed up to 6 Å on each side of the interface, and the same atoms of each slab alone, for up to three pairs of endings. The values are those of the pair with the highest work of separation less the cost of its two cuts, which is the potential's less what the bare slabs gain in DFT. Band edges are those of the unstrained bulk crystals in HSE06, plus any spin–orbit shift from r²SCAN in VASP, lined up by the atoms' potentials in each slab's middle, and followed to the interface along any field there.", "check_against_measurements": {"summary": "The barriers were compared with published measurements on 249 pairs, whatever face was measured and with a pair's two barriers related by its measured gap, and were 0.45 eV off for electrons and 0.53 for holes (root mean square), with the largest misses on wide gaps. Their differences between two substrates under one metal beat predicting none, though for electrons only narrowly without the gaps of over 5 eV, but those between two metals on one substrate didn't: they were 0.44 eV off against 0.38, though 70% of those measured at 0.2 eV or more had the right sign. The works were compared with those of 62 pairs, mostly from liquid drops on ceramics or glass and then raised by 28% (the median by which the solid metals' calculated surface energies exceed their liquids' measured surface tensions), and were 0.76 J/m² too high on average, most of all on nitrides, SiC and diamond, and their differences were worse than predicting none (1.04 against 0.54 J/m²). The dipole is unchecked. Where two metals' barriers were calculated to differ by 0.65 eV or more, the measured difference was typically a third of that, so a ranking of metals is the calculation's, and may not hold in real contacts. The 25 electron barriers that were calculated at 0.6 eV or less, with 1.5 eV or more for holes, were 0.5 eV too low on average. About a fifth of the library was added after this comparison: most of its magnets, ordered alloys and semimetals, every crystal of over 24 atoms, and those with Pr, Nd or a noble gas. Eleven electron barriers with those metals, seven of them Cr's, were then 0.77 eV off, or 0.43 without Cr on BN, which was 2.2 eV too low. Three more were stopped unfinished.", "properties": {"electron barrier": {"bar": "missed, with an error in a change of substrate of 0.63 eV, against a bar of 0.40 and 1.31 for predicting no change", "least_change_taken_as_resolved": "0.65 eV"}, "hole barrier": {"bar": "missed, with an error in a change of substrate of 0.80 eV, against a bar of 0.40 and 1.71 for predicting no change", "least_change_taken_as_resolved": "0.8 eV"}}, "failed": {"a barrier's change between two metals on one substrate": "an error of 0.44 eV, against a bar of 0.40 and 0.38 for predicting no change", "work of separation": "an error in a change of 1.04 J/m², against a bar of 0.45 and 0.54 for predicting no change"}}, "known_limit": "Against measurements of liquid metals on crystals with a gap, this method's works of separation did worse than predicting no change. They are those of ideal, clean faces, and can be many times the measured ones, above all on diamond, SiC and nitrides. Our DFT code often warns that a k-mesh, which is shifted off Γ, lacks the crystal's symmetry. For 107 bulk crystals with that warning, the HSE06 gaps were within 0.1 eV of VASP's. Its effect on the slabs is untested.", "warnings": ["Nothing tests how far the two crystals would react in time, or whether this interface could be grown. Other faces, endings or oxygen contents can give very different values."], "substrate": {"formula": "YOF", "space_group": "R-3m", "lattice_lengths_A": [3.786, 3.786, 18.832], "face": "(0001)", "cells_in_the_ending": 1, "outer_planes_before_relaxing": "F, Y at 1.0 Å, O at 1.6 Å", "on_the_relaxed_bare_face": "each element's outermost atom lies at a depth of 0.0 Å for F, 1.1 Å for Y and 1.6 Å for O", "hse06_gap_eV": 6.66, "r2scan_rvv10_gap_without_spin_orbit_coupling_eV": 5.47, "spin_orbit_coupling_included": true, "bare_ionisation_energy_eV": 7.53, "bare_electron_affinity_eV": 0.87}, "film": {"formula": "NiGe", "space_group": "Pnma", "lattice_lengths_A": [5.315, 3.426, 5.777], "face": "(101)", "cells_in_the_ending": 1, "outer_planes_before_relaxing": "Ge, Ni₂Ge at 0.8 Å, Ni₂Ge at 2.3 Å", "on_the_relaxed_bare_face": "each element's outermost atom lies at a depth of 0.0 Å for Ge and 0.8 Å for Ni", "note": "The lattice lengths are the unstrained crystal's, and the bare levels the strained film's.", "bare_work_function_eV": 4.88}, "fit": "2 cells of NiGe(101) on 4 of YOF(0001), with [010] along [10-10], in 49.7 Å² and 120 atoms; the film is strained by −3.5% and −4.3% in the plane and +3.1% along its normal", "values": {"electron_barrier_eV": 3.47, "hole_barrier_eV": 3.19, "work_of_separation_J_per_m2": 0.34, "shortest_distance_across_A": 2.37, "interface_dipole_eV": 0.53}, "standard_errors": {}, "definitions": {"electron_barrier_eV": "The substrate's conduction edge less the Fermi level.", "hole_barrier_eV": "The Fermi level less the substrate's valence edge.", "work_of_separation_J_per_m2": "The energy to part the interface into two relaxed slabs, with the film still strained.", "shortest_distance_across_A": "The shortest distance between an atom of the substrate and one of the film.", "interface_dipole_eV": "How far joining raises the film's levels against the substrate's, from where a common vacuum level puts them."}, "search": ["the learned potential PET-MAD, with D3's dispersion, relaxed 32 placings of 2 pairs of endings, and has a work of separation of 0.47 J/m² for this one", "YOF ends, before relaxing and in one cell of its face, in F, Y at 1.0 Å, O at 1.6 Å", "NiGe ends, before relaxing and in one cell of its face, in Ge, Ni₂Ge at 0.8 Å, Ni₂Ge at 2.3 Å"], "other_endings": ["in the same DFT with NiGe ending in Ni₂Ge, Ge at 0.8 Å, Ge at 1.6 Å, Ni₂Ge at 2.4 Å, which ranks 0.16 J/m² behind: electron barrier 3.27 eV, hole barrier 3.39 eV, dipole +0.59 eV and work of separation 0.43 J/m², with a bare work function of 4.73 eV for NiGe and Ni–F nearest across (its joined cell's furthest atom, of Ge, moved 0.34 Å)"], "bonding": "shortest distance across 2.37 Å (Ge–F, the film's atom first); contacts within 1.17 times their covalent radii and 0.7 Å of both atoms' shortest: Ge–Y 2.0 per nm² at 3.60 Å", "structure": {"cell_A": [[0.0, 6.558, 0.0], [-7.572, 0.0, 0.0], [0.0, 0.0, 44.8]], "symbols": "F Y O O Y F F Y O O Y F F Y O O Y F F Y O O Y F F Y O O Y F F Y O O Y F F Y O O Y F F Y O O Y F F Y O O Y F F Y O O Y F F Y O O Y F F Y O O Y F Ge Ge Ni Ni Ni Ni Ge Ge Ge Ge Ni Ni Ni Ni Ge Ge Ge Ge Ni Ni Ni Ni Ge Ge Ge Ge Ni Ni Ni Ni Ge Ge Ge Ge Ni Ni Ni Ni Ge Ge Ge Ge Ni Ni Ni Ni Ge Ge", "substrate_atoms": 72, "positions_from_the_learned_potential_A": [[-1.89, 1.1, 6.91], [-3.79, 2.19, 7.97], [-3.78, 0.0, 8.54], [-3.79, 2.19, 10.23], [-5.68, 3.28, 10.79], [-1.89, 1.09, 11.85], [-1.89, 3.28, 13.21], [-1.89, 1.09, 14.25], [-3.79, 2.19, 14.81], [-1.89, 1.09, 16.53], [-3.79, 2.19, 17.08], [-3.79, 0.0, 18.13], [-3.78, 2.18, 19.53], [-5.68, 3.29, 20.54], [-1.89, 1.09, 21.13], [-1.89, 3.29, 22.79], [-1.89, 1.1, 23.37], [-3.74, 2.2, 24.36], [-3.78, 4.38, 6.91], [-5.68, 5.46, 7.97], [-5.68, 3.28, 8.54], [-5.68, 5.47, 10.23], [-0.0, 0.0, 10.79], [-3.79, 4.37, 11.85], [-3.79, 6.56, 13.21], [-3.79, 4.37, 14.25], [-5.68, 5.46, 14.81], [-3.79, 4.37, 16.53], [-5.68, 5.46, 17.08], [-5.68, 3.28, 18.13], [-5.68, 5.48, 19.53], [-7.57, 6.56, 20.55], [-3.79, 4.37, 21.11], [-3.8, 6.54, 22.83], [-3.76, 4.36, 23.34], [-5.65, 5.43, 24.52], [-5.68, 1.1, 6.91], [-7.57, 2.19, 7.97], [-7.57, 0.0, 8.54], [-7.57, 2.19, 10.23], [-1.89, 3.28, 10.79], [-5.68, 1.09, 11.85], [-5.68, 3.28, 13.21], [-5.68, 1.09, 14.25], [-7.57, 2.19, 14.81], [-5.68, 1.09, 16.53], [-7.57, 2.19, 17.08], [-7.57, 0.0, 18.13], [-0.0, 2.18, 19.53], [-1.89, 3.28, 20.53], [-5.68, 1.11, 21.13], [-5.69, 3.3, 22.82], [-5.68, 1.13, 23.37], [-0.05, 2.21, 24.43], [-7.57, 4.38, 6.91], [-1.89, 5.46, 7.97], [-1.89, 3.28, 8.54], [-1.89, 5.47, 10.23], [-3.79, 0.0, 10.79], [-7.57, 4.37, 11.85], [-0.0, 6.56, 13.21], [-7.57, 4.37, 14.25], [-1.89, 5.46, 14.81], [-0.0, 4.37, 16.53], [-1.89, 5.46, 17.08], [-1.89, 3.28, 18.13], [-1.89, 5.47, 19.52], [-3.79, 0.0, 20.55], [-0.0, 4.37, 21.11], [-7.55, 6.54, 22.85], [-0.02, 4.36, 23.36], [-1.91, 5.45, 24.48], [-4.29, 0.27, 37.89], [-7.51, 0.27, 37.35], [-5.86, 1.91, 37.05], [-2.18, 0.27, 36.93], [-0.54, 1.91, 35.61], [-4.44, 0.27, 35.5], [-2.81, 1.91, 35.39], [-5.94, 1.91, 34.72], [-0.38, 0.27, 33.9], [-3.48, 0.27, 33.22], [-1.86, 1.91, 33.05], [-5.73, 0.27, 33.01], [-4.08, 1.91, 31.54], [-0.39, 0.28, 31.54], [-6.33, 1.91, 31.35], [-1.87, 1.91, 30.67], [-3.88, 0.26, 29.85], [-7.02, 0.3, 29.18], [-5.36, 1.91, 29.06], [-1.7, 0.27, 28.94], [-0.08, 1.91, 27.61], [-3.95, 0.09, 27.52], [-2.41, 1.89, 27.26], [-5.37, 1.88, 26.73], [-4.29, 3.55, 37.89], [-7.51, 3.55, 37.35], [-5.86, 5.19, 37.05], [-2.18, 3.55, 36.93], [-0.54, 5.19, 35.61], [-4.44, 3.55, 35.5], [-2.81, 5.19, 35.39], [-5.94, 5.19, 34.72], [-0.38, 3.55, 33.9], [-3.48, 3.55, 33.22], [-1.86, 5.19, 33.05], [-5.73, 3.55, 33.01], [-4.08, 5.19, 31.57], [-0.39, 3.54, 31.54], [-6.35, 5.19, 31.37], [-1.86, 5.18, 30.66], [-3.88, 3.57, 29.84], [-7.03, 3.53, 29.19], [-5.41, 5.19, 29.14], [-1.71, 3.53, 28.93], [-0.05, 5.19, 27.66], [-3.94, 3.72, 27.49], [-2.2, 5.2, 27.1], [-5.59, 5.16, 26.68]], "relaxed_positions_A": [[-1.89, 1.1, 6.91], [-3.79, 2.19, 7.97], [-3.78, 0.0, 8.54], [-3.79, 2.19, 10.23], [-5.68, 3.28, 10.79], [-1.89, 1.09, 11.85], [-1.89, 3.28, 13.21], [-1.89, 1.09, 14.25], [-3.79, 2.19, 14.81], [-1.89, 1.09, 16.53], [-3.79, 2.19, 17.08], [-3.79, 0.0, 18.13], [-3.78, 2.18, 19.49], [-5.68, 3.28, 20.53], [-1.89, 1.08, 21.1], [-1.89, 3.28, 22.76], [-1.89, 1.08, 23.34], [-3.76, 2.18, 24.32], [-3.78, 4.38, 6.91], [-5.68, 5.46, 7.97], [-5.68, 3.28, 8.54], [-5.68, 5.47, 10.23], [-0.0, 0.0, 10.79], [-3.79, 4.37, 11.85], [-3.79, 6.56, 13.21], [-3.79, 4.37, 14.25], [-5.68, 5.46, 14.81], [-3.79, 4.37, 16.53], [-5.68, 5.46, 17.08], [-5.68, 3.28, 18.13], [-5.68, 5.47, 19.49], [-7.57, 6.55, 20.54], [-3.79, 4.36, 21.08], [-3.8, 6.54, 22.78], [-3.77, 4.36, 23.33], [-5.64, 5.45, 24.43], [-5.68, 1.1, 6.91], [-7.57, 2.19, 7.97], [-7.57, 0.0, 8.54], [-7.57, 2.19, 10.23], [-1.89, 3.28, 10.79], [-5.68, 1.09, 11.85], [-5.68, 3.28, 13.21], [-5.68, 1.09, 14.25], [-7.57, 2.19, 14.81], [-5.68, 1.09, 16.53], [-7.57, 2.19, 17.08], [-7.57, 0.0, 18.13], [-0.0, 2.18, 19.49], [-1.89, 3.27, 20.52], [-5.68, 1.1, 21.1], [-5.68, 3.29, 22.79], [-5.68, 1.11, 23.35], [-0.04, 2.19, 24.35], [-7.57, 4.38, 6.91], [-1.89, 5.46, 7.97], [-1.89, 3.28, 8.54], [-1.89, 5.47, 10.23], [-3.79, 0.0, 10.79], [-7.57, 4.37, 11.85], [0.0, 6.56, 13.21], [-7.57, 4.37, 14.25], [-1.89, 5.46, 14.81], [0.0, 4.37, 16.53], [-1.89, 5.46, 17.08], [-1.89, 3.28, 18.13], [-1.89, 5.46, 19.49], [-3.79, -0.0, 20.54], [-0.0, 4.37, 21.09], [-7.55, 6.54, 22.79], [-0.02, 4.35, 23.35], [-1.91, 5.46, 24.38], [-4.28, 0.29, 38.01], [-7.5, 0.29, 37.47], [-5.85, 1.93, 37.16], [-2.17, 0.29, 37.04], [-0.54, 1.93, 35.73], [-4.43, 0.29, 35.62], [-2.8, 1.93, 35.51], [-5.93, 1.93, 34.84], [-0.37, 0.29, 34.02], [-3.48, 0.29, 33.34], [-1.85, 1.93, 33.16], [-5.72, 0.29, 33.12], [-4.1, 1.93, 31.66], [-0.39, 0.28, 31.67], [-6.36, 1.93, 31.47], [-1.87, 1.93, 30.78], [-3.88, 0.28, 29.94], [-7.04, 0.32, 29.28], [-5.39, 1.94, 29.19], [-1.71, 0.32, 29.04], [-0.1, 1.93, 27.7], [-3.97, 0.12, 27.62], [-2.44, 1.93, 27.29], [-5.4, 1.93, 26.84], [-4.28, 3.57, 38.01], [-7.5, 3.57, 37.47], [-5.85, 5.21, 37.16], [-2.17, 3.57, 37.04], [-0.54, 5.21, 35.73], [-4.43, 3.57, 35.62], [-2.8, 5.21, 35.51], [-5.93, 5.21, 34.84], [-0.37, 3.57, 34.02], [-3.48, 3.57, 33.34], [-1.85, 5.21, 33.16], [-5.72, 3.57, 33.12], [-4.09, 5.21, 31.68], [-0.39, 3.58, 31.67], [-6.34, 5.21, 31.46], [-1.86, 5.21, 30.75], [-3.88, 3.59, 29.94], [-7.04, 3.56, 29.27], [-5.43, 5.22, 29.23], [-1.72, 3.54, 29.04], [-0.08, 5.22, 27.76], [-3.96, 3.74, 27.62], [-2.23, 5.21, 27.21], [-5.61, 5.18, 26.79]], "largest_force_eV_per_A": 0.031}, "run_times": ["structure search with the learned potential PET-MAD and D3 (120 atoms): 144 s on 16 vCPUs (Intel Xeon).", "r²SCAN+rVV10 potentials and edges of a bulk crystal in our DFT code (6 atoms): 11 s on 16 vCPUs (AMD EPYC).", "HSE06 band edges of a bulk crystal in our DFT code (6 atoms): 9 s on 16 vCPUs (AMD EPYC).", "r²SCAN+rVV10 relaxation of a slab in our DFT code, 5 runs (48 to 120 atoms): 70 to 515 s each on 16 vCPUs (Intel Xeon).", "r²SCAN+rVV10 single point of a slab in our DFT code, 5 runs (48 to 120 atoms): 63 to 475 s each on 16 vCPUs (Intel Xeon)."]}